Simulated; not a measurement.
{"formula": "Cs3MoS3", "space_group": "C2/m", "property": "effective masses", "method": {"name": "r²SCAN+rVV10 without spin–orbit coupling or phonons, as the bare bands' conductivity masses, averaged over each edge's carriers at 300 K", "program": "The DFT code and BoltzTraP2 26.3.1", "known_error": "We have no test on bands as narrow as its holes', whose masses depend strongly on the functional, and whose real carriers often hop as small polarons, while in our tests the electrons' masses of 12 semiconductors were 8% off HSE06's."}, "notes": ["A carrier's mass is the harmonic mean over directions.", "The distance to the next band is the least at one k-point, among the states within 0.1 eV of the edge.", "Coordinates of k are in the reciprocal axes of the conventional cell.", "The remaining notes are on the crystal's structure and ground state.", "The gap in r²SCAN+rVV10 is typically 20 to 30% too narrow, by our tests."], "values": {"electron_mass_mₑ": 2.4, "electron_masses_by_direction_mₑ": {"at 4° from c": 2.0, "along b": 2.2, "at 4° from the normal to the bc plane": 3.4}, "electron_density_of_states_mass_mₑ": 4.1, "effective_density_of_conduction_states_at_300_K_per_cm3": 2.1e+20, "conduction_bottom_at": "near k = (0.77, 0, −0.26)", "distance_to_the_next_conduction_band_eV": 0.0, "hole_mass_mₑ": 3.7, "hole_masses_by_direction_mₑ": {"along a": 2.5, "along b": 3.8, "normal to the ab plane": 6.7}, "hole_density_of_states_mass_mₑ": 5.1, "effective_density_of_valence_states_at_300_K_per_cm3": 2.9e+20, "valence_top_at": "zone-boundary point k = (0, 0, 0.5)", "distance_to_the_next_valence_band_eV": 0.0}, "structure": {"cell": {"a": 9.429, "b": 13.556, "c": 8.555, "beta": 117.02}, "sites": [["Cs", "4e", 0.25, 0.25, 0], ["Cs", "4h", 0, 0.1677, 0.5], ["Cs", "4i", 0.2684, 0, 0.3163], ["Mo", "4i", 0.3976, 0, 0.8605], ["S", "4i", 0.1576, 0, 0.8725], ["S", "8j", 0.0854, 0.3603, 0.2843]], "relaxed_in": "r²SCAN+rVV10", "starting_structure": "a guess, made by putting other elements into another crystal's structure, and relaxing or resizing it with learned potentials"}, "ground_state": {"method": "r²SCAN+rVV10", "program": "dft", "energy_above_hull_meV_per_atom": 0, "magnetic_order": "none"}, "run_times": {"this_property": ["r²SCAN+rVV10 single point with band energies, 6 runs (14 atoms, 3×3×3 k-mesh): from 11 s (bands at 44 k-points) to 36 s (bands at 320 k-points) on 16 vCPUs (Intel Xeon), summing to 2.2 min.", "r²SCAN+rVV10 single point with band energies (14 atoms, 3×3×3 k-mesh, bands at 1 k-point): 14 s on 4 vCPUs (Intel Xeon).", "BoltzTraP2, band interpolation and Boltzmann transport (14 atoms, 6 bands, 554 irreducible k-points): 22 s on 4 vCPUs (AMD EPYC).", "Together these used 38 vCPU-minutes."]}}